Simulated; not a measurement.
{"material": "Pm-3m BaSnO₃(110) on Fm-3m HfO₂(110)", "family": "junctions of semiconductors and insulators", "design": {"substrate": "HfO2 Fm-3m", "film": "BaSnO3", "fit": 1}, "method": "One abrupt interface between two stoichiometric slabs in vacuum, at 0 K, with the film strained to the substrate. Indices are on the axes of each space group's standard setting. Each crystal was relaxed beforehand in r²SCAN+rVV10 in VASP. The learned potential PET-MAD ranked its faces and endings, and with D3 chose the arrangement, and but for magnetic metals and some other magnets set the film's thinning and inner displacements and each slab's far face, which DFT holds as they are. r²SCAN+rVV10 in our DFT code (PAW, 480 eV, dipole correction) relaxed up to 6 Å on each side of the interface, and the same atoms of each slab alone, for up to three pairs of endings. The values are those of the pair with the highest work of separation less the cost of its two cuts, which is the potential's less what the bare slabs gain in DFT. Band edges are those of the unstrained bulk crystals in HSE06, plus any spin–orbit shift from r²SCAN in VASP, lined up by the atoms' potentials in each slab's middle, and followed to the interface along any field there.", "check_against_measurements": {"summary": "The valence offsets were compared with published measurements on 103 pairs, whatever face was measured, and the conduction offsets on 40, many of them derived from measured gaps. They were 0.91 and 0.93 eV off (root mean square). Half of the valence offsets were within 0.38 eV, but 19 missed by over 1 eV, and the worst by 3.9 eV. Sorted afterwards, those with a face that is said to be made neutral by a partly filled plane, or with a warning of a field, did no better than predicting no change, and those with a gap of over 6 eV were about 1.2 eV off. The work and the dipole are unchecked. About a fifth of the library was added after this comparison: most of its magnets, ordered alloys and semimetals, every crystal of over 24 atoms, and those with Pr, Nd or a noble gas.", "properties": {"valence offset": {"bar": "missed, with a mean error in a change of 0.92 eV, against a bar of 0.35 and 1.76 for predicting no change", "least_change_taken_as_resolved": "0.95 eV"}, "conduction offset": {"bar": "missed, with a mean error in a change of 0.70 eV, against a bar of 0.35 and 1.42 for predicting no change", "least_change_taken_as_resolved": "0.95 eV"}}}, "known_limit": "Our DFT code often warns that a k-mesh, which is shifted off Γ, lacks the crystal's symmetry. For 107 bulk crystals with that warning, the HSE06 gaps were within 0.1 eV of VASP's. Its effect on the slabs is untested.", "warnings": ["Nothing tests how far the two crystals would react in time, or whether this interface could be grown. Other faces, endings or oxygen contents can give very different values."], "caution": "Some of these results are doubtful; see the notes after them.", "substrate": {"formula": "HfO2", "space_group": "Fm-3m", "lattice_lengths_A": [5.038, 5.038, 5.038], "face": "(110)", "cells_in_the_ending": 1, "outer_planes_before_relaxing": "HfO₂, HfO₂ at 1.8 Å", "on_the_relaxed_bare_face": "each element's outermost atom lies at a depth of 0.0 Å for O and 0.3 Å for Hf", "hse06_gap_eV": 5.43, "r2scan_rvv10_gap_without_spin_orbit_coupling_eV": 4.29, "spin_orbit_coupling_included": true, "bare_ionisation_energy_eV": 6.62, "bare_electron_affinity_eV": 1.18}, "film": {"formula": "BaSnO3", "space_group": "Pm-3m", "lattice_lengths_A": [4.123, 4.123, 4.123], "face": "(110)", "cells_in_the_ending": 1, "outer_planes_before_relaxing": "O, BaSnO at 1.5 Å, O₂ at 2.9 Å (the cut goes through a plane of O₂, and leaves it partly filled, with O)", "on_the_relaxed_bare_face": "each element's outermost atom lies at a depth of 0.0 Å for O, 1.0 Å for Ba and 1.2 Å for Sn", "note": "The lattice lengths are the unstrained crystal's, and the bare levels the strained film's.", "hse06_gap_eV": 2.58, "r2scan_rvv10_gap_without_spin_orbit_coupling_eV": 1.63, "spin_orbit_coupling_included": true, "bare_ionisation_energy_eV": 7.6, "bare_electron_affinity_eV": 5.01}, "fit": "3 cells of BaSnO₃(110) on 4 of HfO₂(110), with [1-11] along [1-10], in 71.8 Å² and 237 atoms; the film is strained by −0.2% and −0.2% in the plane and +0.2% along its normal", "values": {"valence_offset_eV": -0.54, "conduction_offset_eV": -3.39, "work_of_separation_J_per_m2": 1.93, "shortest_distance_across_A": 1.99, "interface_dipole_eV": 0.44, "alignment": "staggered (type II), with the lower conduction edge in BaSnO₃ and the higher valence edge in HfO₂"}, "standard_errors": {}, "definitions": {"valence_offset_eV": "The film's valence edge less the substrate's.", "conduction_offset_eV": "The film's conduction edge less the substrate's.", "work_of_separation_J_per_m2": "The energy to part the interface into two relaxed slabs, with the film still strained.", "shortest_distance_across_A": "The shortest distance between an atom of the substrate and one of the film.", "interface_dipole_eV": "How far joining raises the film's levels against the substrate's, from where a common vacuum level puts them."}, "search": ["the learned potential PET-MAD, with D3's dispersion, relaxed 32 placings, and has a work of separation of 1.97 J/m² for this one", "HfO₂ ends, before relaxing and in one cell of its face, in HfO₂, HfO₂ at 1.8 Å", "BaSnO₃ ends, before relaxing and in one cell of its face, in O, BaSnO at 1.5 Å, O₂ at 2.9 Å (the cut goes through a plane of O₂, and leaves it partly filled, with O)"], "other_endings": [], "bonding": "shortest distance across 1.99 Å (O–Hf, the film's atom first); contacts within 1.17 times their covalent radii and 0.7 Å of both atoms' shortest: O–Hf 5.6 per nm² at 1.99–2.19 Å, Sn–O 2.8 per nm² at 2.01–2.14 Å, Ba–O 5.6 per nm² at 2.60–3.26 Å", "structure": {"cell_A": [[7.125, 0.0, 0.0], [0.0, 10.076, 0.0], [0.0, 0.0, 53.76]], "symbols": "Hf O O Hf O O Hf O O Hf O O Hf O O Hf O O Hf O O Hf O O Hf O O Hf O O Hf O O Hf O O Hf O O Hf O O Hf O O Hf O O Hf O O Hf O O Hf O O Hf O O Hf O O Hf O O Hf O O Hf O O Hf O O Hf O O Hf O O Hf O O Hf O O Hf O O Hf O O Hf O O Hf O O Hf O O Hf O O Hf O O Hf O O Hf O O Hf O O Hf O O Hf O O Hf O O Hf O O Hf O O O Ba Sn O O O Ba Sn O O O Ba Sn O O O Ba Sn O O O Ba Sn O O O Ba Sn O O O Ba Sn O O O Ba Sn O O O Ba Sn O O O Ba Sn O O O Ba Sn O O O Ba Sn O O O Ba Sn O O O Ba Sn O O O Ba Sn O O O Ba Sn O O O Ba Sn O O O Ba Sn O O O Ba Sn O O O Ba Sn O O O Ba Sn O O", "substrate_atoms": 132, "positions_from_the_learned_potential_A": [[3.56, 10.07, 7.38], [1.78, 1.21, 7.13], [1.78, 3.82, 7.13], [1.78, 2.52, 8.78], [3.56, 3.76, 8.95], [0.0, 1.26, 8.95], [7.12, 0.0, 10.8], [1.78, 1.26, 10.73], [1.78, 3.78, 10.73], [1.78, 2.52, 12.52], [0.0, 3.78, 12.52], [3.56, 1.26, 12.52], [0.0, 0.0, 14.3], [1.78, 1.26, 14.3], [1.78, 3.78, 14.3], [1.78, 2.52, 16.08], [0.0, 3.78, 16.08], [0.0, 1.26, 16.08], [0.0, 0.0, 17.86], [1.78, 1.26, 17.86], [1.78, 3.78, 17.86], [1.78, 2.52, 19.64], [0.0, 3.78, 19.64], [0.0, 1.26, 19.64], [7.1, 0.09, 21.41], [1.8, 1.34, 21.57], [1.7, 3.85, 21.52], [1.6, 2.56, 23.36], [6.78, 3.53, 23.16], [7.0, 1.11, 23.45], [0.38, 9.81, 24.9], [1.99, 1.08, 24.93], [1.54, 4.12, 24.65], [3.56, 5.03, 7.38], [1.78, 6.25, 7.13], [1.78, 8.86, 7.13], [1.78, 7.55, 8.78], [3.56, 8.8, 8.95], [0.0, 6.3, 8.95], [7.12, 5.04, 10.8], [1.78, 6.3, 10.73], [1.78, 8.82, 10.73], [1.78, 7.56, 12.52], [0.0, 8.82, 12.52], [3.56, 6.3, 12.52], [0.0, 5.04, 14.3], [1.78, 6.3, 14.3], [1.78, 8.82, 14.3], [1.78, 7.56, 16.08], [0.0, 8.82, 16.08], [0.0, 6.3, 16.08], [0.0, 5.04, 17.86], [1.78, 6.3, 17.86], [1.78, 8.82, 17.86], [1.78, 7.56, 19.64], [0.0, 8.82, 19.64], [0.0, 6.3, 19.64], [7.05, 5.0, 21.39], [1.77, 6.38, 21.29], [1.9, 8.91, 21.4], [1.87, 7.51, 23.01], [0.16, 8.73, 23.06], [0.21, 6.2, 23.26], [6.76, 4.9, 24.78], [7.02, 5.41, 26.67], [1.88, 8.46, 25.06], [0.0, 10.07, 7.38], [5.34, 1.21, 7.13], [5.34, 3.82, 7.13], [5.35, 2.52, 8.78], [0.0, 3.76, 8.95], [3.56, 1.26, 8.95], [3.56, 0.0, 10.8], [5.34, 1.26, 10.73], [5.34, 3.78, 10.73], [5.34, 2.52, 12.52], [3.56, 3.78, 12.52], [7.12, 1.26, 12.52], [3.56, 0.0, 14.3], [5.34, 1.26, 14.3], [5.34, 3.78, 14.3], [5.34, 2.52, 16.08], [3.56, 3.78, 16.08], [3.56, 1.26, 16.08], [3.56, 0.0, 17.86], [5.34, 1.26, 17.86], [5.34, 3.78, 17.86], [5.34, 2.52, 19.64], [3.56, 3.78, 19.64], [3.56, 1.26, 19.64], [3.65, 0.05, 21.4], [5.4, 1.42, 21.44], [5.29, 4.02, 21.2], [5.21, 2.24, 23.79], [3.58, 3.33, 23.24], [3.98, 0.7, 23.36], [3.76, 9.6, 25.04], [4.99, 1.19, 25.73], [5.16, 3.7, 25.3], [0.0, 5.03, 7.38], [5.34, 6.25, 7.13], [5.34, 8.86, 7.13], [5.35, 7.55, 8.78], [0.0, 8.8, 8.95], [3.56, 6.3, 8.95], [3.56, 5.04, 10.8], [5.34, 6.3, 10.73], [5.34, 8.82, 10.73], [5.34, 7.56, 12.52], [3.56, 8.82, 12.52], [7.12, 6.3, 12.52], [3.56, 5.04, 14.3], [5.34, 6.3, 14.3], [5.34, 8.82, 14.3], [5.34, 7.56, 16.08], [3.56, 8.82, 16.08], [3.56, 6.3, 16.08], [3.56, 5.04, 17.86], [5.34, 6.3, 17.86], [5.34, 8.82, 17.86], [5.34, 7.56, 19.64], [3.56, 8.82, 19.64], [3.56, 6.3, 19.64], [3.52, 4.98, 21.46], [5.28, 6.43, 21.52], [5.38, 8.95, 21.41], [5.57, 7.58, 23.21], [3.69, 8.38, 23.26], [2.98, 5.84, 23.32], [3.44, 4.9, 25.09], [5.16, 6.06, 24.42], [5.64, 8.76, 24.96], [4.6, 6.84, 46.63], [6.78, 7.82, 45.62], [3.38, 7.71, 45.38], [1.91, 6.23, 45.49], [2.03, 8.67, 44.17], [4.41, 6.98, 43.81], [2.12, 6.08, 42.5], [0.95, 9.43, 42.54], [6.91, 7.73, 42.55], [4.52, 6.9, 41.07], [2.14, 8.58, 41.07], [6.89, 7.74, 39.61], [3.33, 7.74, 39.61], [2.14, 6.06, 39.61], [2.14, 8.58, 38.15], [4.52, 6.9, 38.15], [2.14, 6.06, 36.69], [0.96, 9.42, 36.69], [6.89, 7.74, 36.69], [4.52, 6.9, 35.23], [2.14, 8.58, 35.23], [6.89, 7.74, 33.77], [3.33, 7.74, 33.77], [2.14, 6.06, 33.77], [2.14, 8.58, 32.3], [4.52, 6.9, 32.3], [2.12, 6.04, 30.97], [0.94, 9.44, 30.8], [6.92, 7.74, 30.81], [4.59, 7.0, 29.32], [2.17, 8.82, 29.26], [6.78, 7.7, 27.91], [3.21, 7.61, 27.95], [1.82, 6.3, 28.42], [3.7, 6.4, 26.44], [6.97, 0.13, 46.63], [2.03, 1.11, 45.62], [5.76, 0.99, 45.38], [4.28, 9.59, 45.49], [4.4, 1.95, 44.17], [6.78, 0.27, 43.81], [4.5, 9.44, 42.5], [3.33, 2.71, 42.54], [2.16, 1.02, 42.55], [6.89, 0.19, 41.07], [4.52, 1.87, 41.07], [2.14, 1.03, 39.61], [5.71, 1.03, 39.61], [4.52, 9.42, 39.61], [4.52, 1.87, 38.15], [6.89, 0.19, 38.15], [4.52, 9.42, 36.69], [3.33, 2.71, 36.69], [2.14, 1.03, 36.69], [6.89, 0.19, 35.23], [4.52, 1.87, 35.23], [2.14, 1.03, 33.77], [5.71, 1.03, 33.77], [4.52, 9.42, 33.77], [4.52, 1.87, 32.3], [6.89, 0.19, 32.3], [4.49, 9.44, 30.88], [3.33, 2.71, 30.86], [2.14, 1.04, 30.84], [6.67, 0.17, 29.43], [4.47, 1.82, 29.09], [2.19, 1.27, 27.81], [5.82, 1.08, 27.73], [3.99, 9.31, 27.17], [0.1, 10.03, 26.85], [2.22, 3.48, 46.63], [4.4, 4.47, 45.62], [1.01, 4.35, 45.38], [6.66, 2.87, 45.49], [6.78, 5.31, 44.17], [2.03, 3.63, 43.81], [6.87, 2.72, 42.5], [5.7, 6.07, 42.54], [4.53, 4.38, 42.55], [2.14, 3.55, 41.07], [6.89, 5.22, 41.07], [4.52, 4.38, 39.61], [0.96, 4.38, 39.61], [6.89, 2.71, 39.61], [6.89, 5.22, 38.15], [2.14, 3.55, 38.15], [6.89, 2.71, 36.69], [5.71, 6.06, 36.69], [4.52, 4.38, 36.69], [2.14, 3.55, 35.23], [6.89, 5.22, 35.23], [4.52, 4.38, 33.77], [0.96, 4.38, 33.77], [6.89, 2.71, 33.77], [6.89, 5.22, 32.3], [2.14, 3.55, 32.3], [6.92, 2.7, 30.86], [5.73, 6.07, 30.87], [4.52, 4.37, 30.85], [2.11, 3.54, 29.5], [6.88, 5.11, 29.49], [4.77, 4.37, 28.08], [1.11, 4.45, 27.97], [6.99, 2.73, 27.86], [2.65, 3.84, 26.82]], "relaxed_positions_A": [[3.56, 10.07, 7.38], [1.78, 1.21, 7.13], [1.78, 3.82, 7.13], [1.78, 2.52, 8.78], [3.56, 3.76, 8.95], [0.0, 1.26, 8.95], [7.12, 0.0, 10.8], [1.78, 1.26, 10.73], [1.78, 3.78, 10.73], [1.78, 2.52, 12.52], [0.0, 3.78, 12.52], [3.56, 1.26, 12.52], [0.0, 0.0, 14.3], [1.78, 1.26, 14.3], [1.78, 3.78, 14.3], [1.78, 2.52, 16.08], [0.0, 3.78, 16.08], [0.0, 1.26, 16.08], [0.0, 0.0, 17.86], [1.78, 1.26, 17.86], [1.78, 3.78, 17.86], [1.78, 2.52, 19.64], [0.0, 3.78, 19.64], [0.0, 1.26, 19.64], [7.1, 0.08, 21.41], [1.8, 1.34, 21.57], [1.7, 3.84, 21.52], [1.59, 2.55, 23.34], [6.78, 3.53, 23.14], [7.01, 1.1, 23.46], [0.38, 9.8, 24.89], [2.01, 1.04, 24.94], [1.54, 4.1, 24.65], [3.56, 5.03, 7.38], [1.78, 6.25, 7.13], [1.78, 8.86, 7.13], [1.78, 7.55, 8.78], [3.56, 8.8, 8.95], [0.0, 6.3, 8.95], [7.12, 5.04, 10.8], [1.78, 6.3, 10.73], [1.78, 8.82, 10.73], [1.78, 7.56, 12.52], [0.0, 8.82, 12.52], [3.56, 6.3, 12.52], [0.0, 5.04, 14.3], [1.78, 6.3, 14.3], [1.78, 8.82, 14.3], [1.78, 7.56, 16.08], [0.0, 8.82, 16.08], [0.0, 6.3, 16.08], [0.0, 5.04, 17.86], [1.78, 6.3, 17.86], [1.78, 8.82, 17.86], [1.78, 7.56, 19.64], [0.0, 8.82, 19.64], [0.0, 6.3, 19.64], [7.05, 5.0, 21.38], [1.76, 6.37, 21.29], [1.9, 8.91, 21.41], [1.87, 7.5, 23.01], [0.17, 8.73, 23.06], [0.21, 6.2, 23.27], [6.76, 4.88, 24.77], [7.01, 5.4, 26.66], [1.87, 8.43, 25.09], [0.0, 10.07, 7.38], [5.34, 1.21, 7.13], [5.34, 3.82, 7.13], [5.35, 2.52, 8.78], [0.0, 3.76, 8.95], [3.56, 1.26, 8.95], [3.56, 0.0, 10.8], [5.34, 1.26, 10.73], [5.34, 3.78, 10.73], [5.34, 2.52, 12.52], [3.56, 3.78, 12.52], [7.12, 1.26, 12.52], [3.56, 0.0, 14.3], [5.34, 1.26, 14.3], [5.34, 3.78, 14.3], [5.34, 2.52, 16.08], [3.56, 3.78, 16.08], [3.56, 1.26, 16.08], [3.56, 0.0, 17.86], [5.34, 1.26, 17.86], [5.34, 3.78, 17.86], [5.34, 2.52, 19.64], [3.56, 3.78, 19.64], [3.56, 1.26, 19.64], [3.65, 0.05, 21.39], [5.4, 1.42, 21.45], [5.29, 4.01, 21.21], [5.21, 2.23, 23.77], [3.58, 3.32, 23.24], [3.99, 0.67, 23.36], [3.75, 9.58, 25.04], [4.97, 1.18, 25.75], [5.17, 3.68, 25.3], [0.0, 5.03, 7.38], [5.34, 6.25, 7.13], [5.34, 8.86, 7.13], [5.35, 7.55, 8.78], [0.0, 8.8, 8.95], [3.56, 6.3, 8.95], [3.56, 5.04, 10.8], [5.34, 6.3, 10.73], [5.34, 8.82, 10.73], [5.34, 7.56, 12.52], [3.56, 8.82, 12.52], [7.12, 6.3, 12.52], [3.56, 5.04, 14.3], [5.34, 6.3, 14.3], [5.34, 8.82, 14.3], [5.34, 7.56, 16.08], [3.56, 8.82, 16.08], [3.56, 6.3, 16.08], [3.56, 5.04, 17.86], [5.34, 6.3, 17.86], [5.34, 8.82, 17.86], [5.34, 7.56, 19.64], [3.56, 8.82, 19.64], [3.56, 6.3, 19.64], [3.52, 4.99, 21.45], [5.29, 6.43, 21.52], [5.38, 8.95, 21.42], [5.58, 7.58, 23.22], [3.69, 8.36, 23.29], [2.97, 5.82, 23.31], [3.45, 4.87, 25.06], [5.15, 6.02, 24.4], [5.64, 8.74, 24.97], [4.59, 6.84, 46.61], [6.77, 7.82, 45.6], [3.37, 7.7, 45.36], [1.9, 6.23, 45.47], [2.02, 8.66, 44.15], [4.4, 6.98, 43.79], [2.11, 6.07, 42.48], [0.95, 9.42, 42.52], [6.9, 7.73, 42.52], [4.51, 6.9, 41.05], [2.14, 8.58, 41.05], [6.89, 7.74, 39.59], [3.32, 7.74, 39.59], [2.14, 6.06, 39.59], [2.14, 8.58, 38.13], [4.51, 6.9, 38.13], [2.14, 6.06, 36.67], [0.95, 9.42, 36.67], [6.89, 7.74, 36.67], [4.51, 6.9, 35.21], [2.14, 8.58, 35.21], [6.89, 7.74, 33.75], [3.32, 7.74, 33.75], [2.14, 6.06, 33.75], [2.14, 8.58, 32.28], [4.51, 6.9, 32.28], [2.11, 6.04, 30.93], [0.93, 9.44, 30.77], [6.91, 7.73, 30.81], [4.57, 6.99, 29.31], [2.17, 8.81, 29.25], [6.75, 7.7, 27.85], [3.2, 7.59, 27.92], [1.79, 6.3, 28.4], [3.72, 6.38, 26.44], [6.97, 0.12, 46.61], [2.02, 1.1, 45.6], [5.75, 0.99, 45.36], [4.27, 9.59, 45.47], [4.39, 1.94, 44.15], [6.77, 0.26, 43.79], [4.49, 9.43, 42.48], [3.32, 2.7, 42.52], [2.15, 1.01, 42.52], [6.89, 0.18, 41.05], [4.51, 1.86, 41.05], [2.14, 1.02, 39.59], [5.7, 1.02, 39.59], [4.51, 9.42, 39.59], [4.51, 1.86, 38.13], [6.89, 0.18, 38.13], [4.51, 9.42, 36.67], [3.32, 2.7, 36.67], [2.14, 1.02, 36.67], [6.89, 0.18, 35.21], [4.51, 1.86, 35.21], [2.14, 1.02, 33.75], [5.7, 1.02, 33.75], [4.51, 9.42, 33.75], [4.51, 1.86, 32.28], [6.89, 0.18, 32.28], [4.48, 9.44, 30.83], [3.33, 2.7, 30.83], [2.13, 1.04, 30.84], [6.65, 0.17, 29.43], [4.47, 1.82, 29.1], [2.2, 1.27, 27.76], [5.82, 1.07, 27.71], [3.99, 9.29, 27.19], [0.11, 10.03, 26.85], [2.22, 3.48, 46.61], [4.4, 4.46, 45.6], [1.0, 4.35, 45.36], [6.65, 2.87, 45.47], [6.77, 5.3, 44.15], [2.02, 3.62, 43.79], [6.86, 2.72, 42.48], [5.7, 6.06, 42.52], [4.53, 4.37, 42.52], [2.14, 3.54, 41.05], [6.89, 5.22, 41.05], [4.51, 4.38, 39.59], [0.95, 4.38, 39.59], [6.89, 2.7, 39.59], [6.89, 5.22, 38.13], [2.14, 3.54, 38.13], [6.89, 2.7, 36.67], [5.7, 6.06, 36.67], [4.51, 4.38, 36.67], [2.14, 3.54, 35.21], [6.89, 5.22, 35.21], [4.51, 4.38, 33.75], [0.95, 4.38, 33.75], [6.89, 2.7, 33.75], [6.89, 5.22, 32.28], [2.14, 3.54, 32.28], [6.91, 2.69, 30.82], [5.72, 6.06, 30.84], [4.51, 4.37, 30.85], [2.11, 3.55, 29.49], [6.88, 5.1, 29.48], [4.77, 4.37, 28.06], [1.11, 4.45, 27.94], [6.99, 2.72, 27.87], [2.66, 3.82, 26.81]], "largest_force_eV_per_A": 0.07}, "notes_on_the_results": {"warnings": ["BaSnO₃'s bare levels, and so the dipole, are those of its partly filled plane, and may be far from a real surface's. So may the line-up, where the crystals hardly bond.", "The joined cell has rearranged, moving an atom of O in HfO₂ by 2.7 Å, and another search could end elsewhere.", "The crystals have begun to react or mix, and the values include that. These atoms have lost at least half of their shortest bonds to their own crystal, and are bonded to the other: 1 O of HfO₂ (from Hf to Sn)."]}, "run_times": ["structure search with the learned potential PET-MAD and D3 (237 atoms): 1,473 s on 16 vCPUs (AMD EPYC).", "r²SCAN+rVV10 potentials and edges of a bulk crystal in our DFT code, 2 runs (3 to 5 atoms): 7 to 8 s each on 16 vCPUs (AMD EPYC, Intel Xeon).", "HSE06 band edges of a bulk crystal in our DFT code, 2 runs (3 to 5 atoms): 6 to 8 s each on 16 vCPUs (AMD EPYC, Intel Xeon).", "r²SCAN+rVV10 relaxation of a slab in our DFT code, 3 runs (105 to 237 atoms): 58 to 1,929 s each on 16 vCPUs (AMD EPYC, Intel Xeon).", "r²SCAN+rVV10 single point of a slab in our DFT code, 3 runs (105 to 237 atoms): 54 to 451 s each on 16 vCPUs (AMD EPYC, Intel Xeon)."]}